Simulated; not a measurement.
{"formula": "Zr3Ni12In", "space_group": "P4/mmm", "property": "magnetic ground state among collinear orders", "method": {"name": "r²SCAN", "program": "dft", "known_error": "On metals of V to Ni other than oxides and halides in our tests, it told rightly whether a magnet has a net moment or is an antiferromagnet in 82 of 96, made strong magnets' net moments 14% too large on average, and gave moments to 13 of 22 that have no magnetic order. Its competing phases and elements may have used any of our builds. Put on one zero, their energies agreed within 0.13 meV per atom in nine of ten, but about one magnetic run in fifty ended in another state."}, "values": {"magnetic_order": "none", "kind_of_order_is_decided_in_this_method": true, "net_moment_μB_per_formula_unit": 0.0}, "structure": {"cell": {"a": 3.713, "c": 14.795}, "sites": [["Zr", "1a", 0, 0, 0], ["Zr", "2g", 0, 0, 0.253], ["Ni", "1c", 0.5, 0.5, 0], ["Ni", "1d", 0.5, 0.5, 0.5], ["Ni", "2h", 0.5, 0.5, 0.25], ["Ni", "4i", 0, 0.5, 0.125], ["Ni", "4i", 0, 0.5, 0.3751], ["In", "1b", 0, 0, 0.5]], "relaxed_in": "r²SCAN", "starting_structure": "a guess, made by putting other elements into a known structure and scaling its cell"}, "ground_state": {"method": "r²SCAN", "program": "dft", "energy_above_hull_meV_per_atom": 39}, "notes_on_the_results": {"notes": ["No lower state came from starting with parallel or opposed spins."]}}